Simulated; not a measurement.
{"series": "Reactions of Rh(C2H4)2(acac) in the gas: abstraction at C–H", "what_changes": "the other molecule", "about": "These values are gathered from the members' own records, and the series may have further members that aren't given here. A pair of members is compared in the methods that have both. The methods disagree on it if two put it in opposite orders, each by more than any stated margin, and it's otherwise too close to tell if one is within that margin. Signs are counted likewise. A percentage is null where the mean size is within the margin. Agreement between methods doesn't show that they're right.", "quantities": [{"quantity": "the reaction's enthalpy at 298 K, in kJ/mol", "methods_and_checks": ["Single points in def2-TZVPD in PySCF, on ωB97X-D3(BJ) structures (or in a few cases ωB97X-V's) that the learned potential OrbMol-v2 proposed, with harmonic thermal terms. Each is one reaction of free molecules in the gas, which was listed by rule, and the pair may react faster in another way. Against measurements on small molecules, ωB97M-V missed three of our five marks. Its reaction enthalpies are off by 7 kJ/mol on average (8%) in 27 cases with no transition metal, which passed, and by 20 (24%) in 14 with one, which missed. Its 16 rates of abstraction are off threefold on average, which passed. Its 12 other rates are off twentyfold, and their changes between like cases by 106%, which missed. The worst are its only two of transition metals: Ti(NMe2)4 with NH3 is ten million times too slow, for no known reason, and Fe(CO)4 with H2, which changes spin, 20,000 times too fast. Its 20 activation energies are off by 7 kJ/mol (42%), which missed. In that order CCSD(T), which lacks that Ti case, is off by 6%, 16%, elevenfold, eightfold and 21%. Four more cases have no calculated rate. Nearly all the rates are of silanes and germanes, and none is of Mo, W, Ru, Rh or Ir, nor of an exchange between centres, a silylation, an addition to an oxo or a transfer of O."], "members": [{"member": "Rh(C2H4)2(acac) + Br → Rh(CH3C(O)CHC(CH2)O)(C2H4)2 + HBr (acac is acetylacetonate, C5H7O2)", "note": "Its own record has doubts.", "ωB97M-V": 37.6, "PW6B95-D3(BJ)": 26.0, "PBE0-D3(BJ)": 22.0, "r²SCAN-D4": 6.4}, {"member": "Rh(C2H4)2(acac) + CH3 → Rh(CH3C(O)CHC(CH2)O)(C2H4)2 + CH4 (acac is acetylacetonate, C5H7O2)", "ωB97M-V": -42.9, "PW6B95-D3(BJ)": -51.6, "PBE0-D3(BJ)": -46.8, "r²SCAN-D4": -48.5}, {"member": "Rh(C2H4)2(acac) + Cl → Rh(CH3C(O)CHC(CH2)O)(C2H4)2 + HCl (acac is acetylacetonate, C5H7O2)", "note": "Its own record has doubts.", "ωB97M-V": -35.4, "PW6B95-D3(BJ)": -41.2, "PBE0-D3(BJ)": -43.3, "r²SCAN-D4": -56.6}, {"member": "Rh(C2H4)2(acac) + F → Rh(CH3C(O)CHC(CH2)O)(C2H4)2 + HF (acac is acetylacetonate, C5H7O2)", "note": "Its own record has doubts.", "ωB97M-V": -164.8, "PW6B95-D3(BJ)": -170.9, "PBE0-D3(BJ)": -169.3, "r²SCAN-D4": -183.8}, {"member": "Rh(C2H4)2(acac) + H → Rh(CH3C(O)CHC(CH2)O)(C2H4)2 + H2 (acac is acetylacetonate, C5H7O2)", "ωB97M-V": -35.3, "PW6B95-D3(BJ)": -43.4, "PBE0-D3(BJ)": -35.7, "r²SCAN-D4": -57.3}, {"member": "Rh(C2H4)2(acac) + NH2 → Rh(CH3C(O)CHC(CH2)O)(C2H4)2 + NH3 (acac is acetylacetonate, C5H7O2)", "ωB97M-V": -51.3, "PW6B95-D3(BJ)": -56.7, "PBE0-D3(BJ)": -55.3, "r²SCAN-D4": -58.7}, {"member": "Rh(C2H4)2(acac) + O → Rh(CH3C(O)CHC(CH2)O)(C2H4)2 + OH (acac is acetylacetonate, C5H7O2) (O as a triplet)", "ωB97M-V": -34.0, "PW6B95-D3(BJ)": -38.4, "PBE0-D3(BJ)": -43.2, "r²SCAN-D4": -63.4}, {"member": "Rh(C2H4)2(acac) + OH → Rh(CH3C(O)CHC(CH2)O)(C2H4)2 + H2O (acac is acetylacetonate, C5H7O2)", "ωB97M-V": -93.8, "PW6B95-D3(BJ)": -98.8, "PBE0-D3(BJ)": -98.5, "r²SCAN-D4": -106.9}], "agreement": {"margin": 4.0, "all methods": {"on_each_member's_sign": {"agree": 8, "disagree": 0}, "on_each_pair's_order": {"agree": 19, "disagree": 5, "too_close_to_tell": 4}}, "PW6B95-D3(BJ) against ωB97M-V": {"on_each_member's_sign": {"agree": 8, "disagree": 0}, "on_each_pair's_order": {"agree": 25, "disagree": 0, "too_close_to_tell": 3}, "mean_difference": -6.89, "mean_absolute_difference_as_percent_of_the_mean_size": 11.1, "mean_absolute_difference_in_changes_between_members_as_percent_of_their_mean_size": 4.4}, "PBE0-D3(BJ) against ωB97M-V": {"on_each_member's_sign": {"agree": 8, "disagree": 0}, "on_each_pair's_order": {"agree": 23, "disagree": 0, "too_close_to_tell": 5}, "mean_difference": -6.28, "mean_absolute_difference_as_percent_of_the_mean_size": 10.1, "mean_absolute_difference_in_changes_between_members_as_percent_of_their_mean_size": 8.2}, "r²SCAN-D4 against ωB97M-V": {"on_each_member's_sign": {"agree": 8, "disagree": 0}, "on_each_pair's_order": {"agree": 19, "disagree": 4, "too_close_to_tell": 5}, "mean_difference": -18.6, "mean_absolute_difference_as_percent_of_the_mean_size": 30.1, "mean_absolute_difference_in_changes_between_members_as_percent_of_their_mean_size": 18.0}}}, {"quantity": "the enthalpy of the fastest path's highest saddle over the free reactants at 298 K, in kJ/mol", "methods_and_checks": ["Single points in def2-TZVPD in PySCF, on ωB97X-D3(BJ) structures (or in a few cases ωB97X-V's) that the learned potential OrbMol-v2 proposed, with harmonic thermal terms. Each is one reaction of free molecules in the gas, which was listed by rule, and the pair may react faster in another way. Against measurements on small molecules, ωB97M-V missed three of our five marks. Its reaction enthalpies are off by 7 kJ/mol on average (8%) in 27 cases with no transition metal, which passed, and by 20 (24%) in 14 with one, which missed. Its 16 rates of abstraction are off threefold on average, which passed. Its 12 other rates are off twentyfold, and their changes between like cases by 106%, which missed. The worst are its only two of transition metals: Ti(NMe2)4 with NH3 is ten million times too slow, for no known reason, and Fe(CO)4 with H2, which changes spin, 20,000 times too fast. Its 20 activation energies are off by 7 kJ/mol (42%), which missed. In that order CCSD(T), which lacks that Ti case, is off by 6%, 16%, elevenfold, eightfold and 21%. Four more cases have no calculated rate. Nearly all the rates are of silanes and germanes, and none is of Mo, W, Ru, Rh or Ir, nor of an exchange between centres, a silylation, an addition to an oxo or a transfer of O."], "members": [{"member": "Rh(C2H4)2(acac) + Br → Rh(CH3C(O)CHC(CH2)O)(C2H4)2 + HBr (acac is acetylacetonate, C5H7O2)", "note": "Its own record has doubts.", "ωB97M-V": 39.7, "PW6B95-D3(BJ)": 20.0, "PBE0-D3(BJ)": 7.8, "r²SCAN-D4": -9.2}, {"member": "Rh(C2H4)2(acac) + CH3 → Rh(CH3C(O)CHC(CH2)O)(C2H4)2 + CH4 (acac is acetylacetonate, C5H7O2)", "ωB97M-V": 40.4, "PW6B95-D3(BJ)": 28.8, "PBE0-D3(BJ)": 23.5, "r²SCAN-D4": 21.6}, {"member": "Rh(C2H4)2(acac) + Cl → Rh(CH3C(O)CHC(CH2)O)(C2H4)2 + HCl (acac is acetylacetonate, C5H7O2)", "note": "Its own record has doubts.", "ωB97M-V": -11.3, "PW6B95-D3(BJ)": -28.3, "PBE0-D3(BJ)": -37.8, "r²SCAN-D4": -56.8}, {"member": "Rh(C2H4)2(acac) + F → Rh(CH3C(O)CHC(CH2)O)(C2H4)2 + HF (acac is acetylacetonate, C5H7O2)", "note": "Its own record has doubts.", "ωB97M-V": -124.4, "PW6B95-D3(BJ)": -116.9, "PBE0-D3(BJ)": -116.6, "r²SCAN-D4": -147.4}, {"member": "Rh(C2H4)2(acac) + H → Rh(CH3C(O)CHC(CH2)O)(C2H4)2 + H2 (acac is acetylacetonate, C5H7O2)", "ωB97M-V": 29.6, "PW6B95-D3(BJ)": 18.8, "PBE0-D3(BJ)": 14.9, "r²SCAN-D4": -3.0}, {"member": "Rh(C2H4)2(acac) + NH2 → Rh(CH3C(O)CHC(CH2)O)(C2H4)2 + NH3 (acac is acetylacetonate, C5H7O2)", "ωB97M-V": 27.8, "PW6B95-D3(BJ)": 18.3, "PBE0-D3(BJ)": 10.3, "r²SCAN-D4": 2.1}, {"member": "Rh(C2H4)2(acac) + O → Rh(CH3C(O)CHC(CH2)O)(C2H4)2 + OH (acac is acetylacetonate, C5H7O2) (O as a triplet)", "ωB97M-V": 17.6, "PW6B95-D3(BJ)": 4.9, "PBE0-D3(BJ)": -3.5, "r²SCAN-D4": -27.5}, {"member": "Rh(C2H4)2(acac) + OH → Rh(CH3C(O)CHC(CH2)O)(C2H4)2 + H2O (acac is acetylacetonate, C5H7O2)", "ωB97M-V": 2.0, "PW6B95-D3(BJ)": -8.2, "PBE0-D3(BJ)": -13.6, "r²SCAN-D4": -27.4}], "agreement": {"margin": 4.0, "all methods": {"on_each_member's_sign": {"agree": 3, "disagree": 2, "too_close_to_tell": 3}, "on_each_pair's_order": {"agree": 23, "disagree": 3, "too_close_to_tell": 2}}, "PW6B95-D3(BJ) against ωB97M-V": {"on_each_member's_sign": {"agree": 7, "disagree": 0, "too_close_to_tell": 1}, "on_each_pair's_order": {"agree": 24, "disagree": 0, "too_close_to_tell": 4}, "mean_difference": -10.5, "mean_absolute_difference_as_percent_of_the_mean_size": 33.8, "mean_absolute_difference_in_changes_between_members_as_percent_of_their_mean_size": 15.7}, "PBE0-D3(BJ) against ωB97M-V": {"on_each_member's_sign": {"agree": 6, "disagree": 0, "too_close_to_tell": 2}, "on_each_pair's_order": {"agree": 24, "disagree": 1, "too_close_to_tell": 3}, "mean_difference": -17.0, "mean_absolute_difference_as_percent_of_the_mean_size": 51.9, "mean_absolute_difference_in_changes_between_members_as_percent_of_their_mean_size": 23.6}, "r²SCAN-D4 against ωB97M-V": {"on_each_member's_sign": {"agree": 3, "disagree": 2, "too_close_to_tell": 3}, "on_each_pair's_order": {"agree": 23, "disagree": 2, "too_close_to_tell": 3}, "mean_difference": -33.6, "mean_absolute_difference_as_percent_of_the_mean_size": 91.9, "mean_absolute_difference_in_changes_between_members_as_percent_of_their_mean_size": 25.6}}}]}